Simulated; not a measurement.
{"property": "local vibrational modes of a defect", "host": "cuprite Cu₂O", "formula": "Cu2O", "defect": "N on a site of O", "symbol": "N_O", "charge": "-1", "space_group_of_the_host": "Pn-3m", "series": ["Local modes of an atom on a site of O in cuprite Cu₂O", "Local modes of N_O in cuprite Cu₂O, by charge", "Local modes of N_O(-1) across hosts"], "method": "Every value is calculated by DFT, and not measured, in the plane-wave PAW program VASP 6.6.1, and is in the meta-GGA r²SCAN unless it's under another method's name. The cell has 72 sites, on the lattice of r²SCAN in our DFT code, with one mean-value k-point, a cutoff of 500 eV and the PAW files Cu_GW, N_GW_new and O_GW_new. Its charge has a uniform background, and its forces no correction for that. Each run began with a rough one in PBEsol, from neutral atoms, whose mismatch in charge can set off a BRMIX warning there. The form and spin that it starts from were the lowest at this charge in HSE06, in a search of many sites, shapes and spins in our DFT code, on an earlier build, in which this charge is stable for some Fermi levels. That leaves out states whose carrier spreads into the host's bands. Such a search misses a lower form in about 4% of cases. r²SCAN relaxed that start, and moved the light atom (N#1) by ±0.02 Å along three axes. The other force constants began as the perfect supercell's in r²SCAN, with guessed springs for new bonds. Those that a local mode needs were then calculated, by further moves along it, until at least 95% of it lay along calculated moves. That analysis is by our own code. To compare methods, the screened hybrid HSE06 and the GGAs PBEsol and RPBE were each set to relax the defect in that cell, and to move it there along the highest of those modes, up to three (only the highest of a degenerate set), allowing for a small change in their shape. As a check, r²SCAN did the same in a larger cell, of 120 sites. All keep that one lattice. Each method's own would change its values. There is no dispersion term, spin–orbit coupling, temperature or zero-point expansion of the lattice.", "lab_check": "For modes of heavier atoms, r²SCAN passed a check against 45 measured lines in semiconductors, with none in an oxide. It found no mode for one. Its harmonic values of the rest were 2.0% off on average and 9% at worst, and its changes between defects in one host were 8% off, with the right sign in 269 of the 270 that were over 3%. HSE06 was about 2% off, and PBEsol and RPBE 3 to 4% too low. Over both H and heavier atoms, 45 isotope shifts were 4.6% off. Most of the measured lines were read in abstracts, reviews and tables, and no mode in a gap of the host's bands was among them.", "known_error": "In 95 defects in oxides, nitrides and other crystals with wide gaps, a cell of about twice this size changed local modes by 0.5% on average and 2.6% at most, but for one that relaxed otherwise. A 2×2×2 k-mesh changed those of about 120 defects by 0.2% on average and 3% at most. Harder PAW files at 950 eV changed 115 defects' modes by 0.5% on average and 7% at most. Moving every atom changed three defects' by at most 0.2%. A mode near a band's edge can count as local in one cell and not in another, and one can be missed if it's weakly localised, above all in a gap, or if it lies mostly on a displaced neighbour. Under 1,000 cm⁻¹ HSE06's values, which come from its forces, are now and then rough. ", "definitions": "A local mode here lies outside the perfect crystal's phonon bands (over 1% above their top, or in a gap and 2.5% clear of them), and has at least 30% of its kinetic energy on the light atoms and their neighbours. The defect's other atoms may have modes of their own, which are given apart, and only where they were calculated and lie over 2% above the bands. The point group is that of the atoms within about 3 Å of the defect, to 0.05 Å. Modes that it makes degenerate are given as one, at their mean, since the cell's shape and its k-points can split them, and can lower the point group too. Wavenumbers are harmonic unless they're called anharmonic, and are for each element's commonest isotope. Whether a mode shows in infrared absorption or Raman scattering isn't calculated. A light atom's force constants and own wavenumbers are with every other atom held, along its three principal axes, and aren't lines of a spectrum. Its quartiles are those of the wavenumbers among which its kinetic energy along that axis is shared once all atoms move. Inside the host's bands these are rough, since they rest mostly on the perfect crystal's force constants, and are no sharp lines. A small v is a vacancy.", "structure_in_r²SCAN": {"shape": "One N lies on a 4-fold site of O, with 4 Cu at 1.81 Å.", "point_group": "Td", "atoms_Å": {"N#1": "0.000 0.000 0.000", "Cu#2": "1.042 -1.043 -1.041", "Cu#3": "-1.041 -1.038 1.050", "Cu#4": "1.042 1.042 1.046", "Cu#5": "-1.045 1.046 -1.038"}, "largest_force_left_eV/Å": 0.007}, "electrons_in_r²SCAN": {"net_spin_μB": 0, "least_gap_within_one_spin_at_the_k_point_eV": 1.14, "energies_of_other_net_spins_above_it_unrelaxed_eV": {"2 μB": 1.14}}, "top_of_the_host's_phonon_bands_in_r²SCAN": "648 cm⁻¹, from the force constants of a perfect cell of 120 sites. Those lack the long-range field of the longest longitudinal optical waves, which may lie higher, or in a gap. Without that field a gap among the optical bands can also close, and a mode in it then isn't listed.", "local_modes": [{"r²SCAN_wavenumber_cm⁻¹": 703, "degeneracy": 3, "split_in_this_cell_into_cm⁻¹": [704, 703, 701], "lies": "9% above the host's phonon bands", "shares_of_its_kinetic_energy": {"N#1": 0.79, "Cu#2": 0.04, "Cu#4": 0.04, "Cu#3": 0.04, "Cu#5": 0.04}, "isotopes_in_r²SCAN": [{"change": "¹⁵N in place of ¹⁴N at N#1", "wavenumber_cm⁻¹": 685, "shift_cm⁻¹": -18.5}], "by_method_cm⁻¹": {"r²SCAN": 704, "HSE06": 705, "PBEsol": 693, "RPBE": 706, "r²SCAN in the larger cell": 703}, "methods'_range_as_%_of_their_mean": 1.8}], "light_atoms_in_r²SCAN": [{"atom": "N#1", "neighbours_Å": {"Cu#2": 1.805, "Cu#3": 1.807, "Cu#4": 1.807, "Cu#5": 1.807}, "principal_axes": [{"axis": "0.03 0.49 0.87", "force_constant_eV/Å²": 21.7, "own_wavenumber_cm⁻¹": 649, "quartiles_cm⁻¹": [700, 700, 700]}, {"axis": "0.96 -0.26 0.11", "force_constant_eV/Å²": 21.7, "own_wavenumber_cm⁻¹": 648, "quartiles_cm⁻¹": [700, 700, 700]}, {"axis": "0.28 0.83 -0.48", "force_constant_eV/Å²": 21.5, "own_wavenumber_cm⁻¹": 647, "quartiles_cm⁻¹": [700, 700, 700]}]}], "bonds_by_method_Å": {"mean from N#1 to Cu#2, Cu#3, Cu#4 and Cu#5": {"r²SCAN": 1.806, "HSE06": 1.811, "PBEsol": 1.805, "RPBE": 1.803, "r²SCAN in the larger cell": 1.806}}, "host_crystal": {"primitive_cell_Å": ["4.2470 0.0000 0.0000", "0.0000 4.2470 0.0000", "0.0000 0.0000 4.2470"], "supercell_matrices": {"72 sites": [[2, -1, -1], [-2, -1, -1], [1, 1, -2]]}}, "run_times": ["r²SCAN relaxation, force constants and local modes, in VASP, in the small cell (72 atoms): 3,026 s on 16 vCPUs (AMD EPYC).", "HSE06 relaxation and displacements, in VASP, in the small cell (72 atoms): 1,686 s on 32 vCPUs (AMD EPYC).", "PBEsol relaxation and displacements, in VASP, in the small cell (72 atoms): 252 s on 16 vCPUs (AMD EPYC).", "RPBE relaxation and displacements, in VASP, in the small cell (72 atoms): 402 s on 16 vCPUs (AMD EPYC).", "r²SCAN relaxation and displacements, in VASP, in the main cell (120 atoms): 2,398 s on 32 vCPUs (AMD EPYC).", "r²SCAN single point at another spin, in VASP, in the small cell (72 atoms): 357 s on 16 vCPUs (AMD EPYC)."]}